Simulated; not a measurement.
{"interface": "coincidence interface of tetragonal MoSi2(110) with N-terminated TiN(111)", "series": ["Clean interfaces of tetragonal MoSi2(110) with liners and caps", "Clean interfaces of conductors with N-terminated TiN(111)"], "method": "Plane-wave PAW r²SCAN in our DFT code, at 0 K, with a smooth cutoff centred on 510 eV. The cell is a superlattice of 141 atoms and 71 Å², with no vacuum. The wire, MoSi2, has its own lattice, and its partner is strained to fit. The atoms and the period were relaxed with 3×3 k-points in the plane and 0.25 eV of Gaussian smearing. The works are from single points with 5×5 k-points and 0.2 eV, extrapolated to no smearing, each with a search for lower electronic states, magnetic ones included. The superlattice's k-points are staggered along z on purpose, for which our DFT code can warn of an asymmetric mesh. A parted cell has 13 Å of vacuum and a dipole correction, and was shaken and relaxed, with the atoms at the superlattice's second interface held. No reconstruction of a bare face was searched for. r²SCAN+rVV10, PBEsol and RPBE are single points on those structures, scaled to their own volumes of MoSi2.", "search": "The learned potentials PET-MAD-XS and PET-MAD proposed forms of a slab, in three independent searches. They made 84 relaxations and 176 short anneals, over translations of one crystal and over the number of MoSi2 formula units at the interface. DFT's low forms then had 8 anneals of 20 ps on another learned potential. The orientation and the partner's termination were chosen, and not searched. The interface was kept sharp, so mixing and reaction weren't tried. The wire's termination was chosen too, and it kept its formula, though a real interface may be richer in one of its elements. r²SCAN relaxed 15 of the forms. The lowest (on the finer mesh, where several were close), or a more symmetric one within 0.03 eV of it, was closed into the superlattice, whose second interface is as cut. That was relaxed again when shaken. Nothing there was over 0.05 eV lower.", "known_errors": "On the same structures of nine interfaces with small repeats and no magnetic metal, two of them with compound wires, VASP's r²SCAN (with rVV10 for one), on other k-points, gave works of separation within 0.05 J/m², and within 1.4%, of our DFT code's. In 12 interfaces with elemental wires that were drawn at random, and in five on SiO2, further anneals of twice the length, from another seed, found no form over 0.05 eV lower. No conductor's thickness was tested. A real liner is often amorphous, off its formula, oxidised or mixed with the wire, and a small cell has no widely spaced misfit dislocations.", "lab_check": "This sort missed its lab check, of works of adhesion. Differences between pairs were off by 1.35 J/m², or 143% of their measured size. Ours was the weakest of the one to three interfaces that we calculated for a pair. Those are at 0 K, and their bare faces can be far more reactive than real ones, while most measurements were made hot.", "doubts": ["Some of these results are doubtful; see the notes after them."], "works": {"about": "The work of adhesion parts the two materials, and leaves a perfect face of MoSi2, for which any atoms come from or go to its bulk. Where the interface had moved the partner's atoms far, its face was also relaxed as cut, and the lower one counts. The work of separation leaves each face with the atoms that it had at the interface, in the nearest minimum, which needn't be their lowest. The last work parts the wire itself, and leaves its 18 nearest atoms in the cell on the partner, in the nearest minimum. The cut just behind its first, partial layer wasn't tried, and may be weaker.", "work_of_adhesion_J_m2": {"r²SCAN": 2.27, "r²SCAN+rVV10": 2.82, "PBEsol": 2.86, "RPBE": 1.73}, "work_of_separation_J_m2": {"r²SCAN": 3.15, "r²SCAN+rVV10": 3.73, "PBEsol": 3.83, "RPBE": 2.51}, "work_of_parting_within_the_wire_J_m2": {"r²SCAN": 4.23, "r²SCAN+rVV10": 4.78, "PBEsol": 4.6, "RPBE": 3.71}, "weaker_cut_by_the_works_of_separation_and_of_parting": {"between the materials": ["r²SCAN", "r²SCAN+rVV10", "PBEsol", "RPBE"]}}, "r²SCAN": {"surface_cells_of_wire_and_partner": [4, 9], "angle_between_their_shortest_lattice_vectors_deg": 0.1, "wire_strain_percent": 0, "partner_principal_strains_percent": [0.9, 0.6], "wire_thickness_A": 14.2, "partner_thickness_A": 9.4, "wire_atoms_in_a_full_layer": 12, "wire_atoms_added_at_the_interface": 6, "wires_outer_layers": [{"atoms": 6, "spacing_from_the_partners_first_layer_A": 0.97}, {"atoms": 12, "spacing_from_the_partners_first_layer_A": 3.25}], "pairs_across_the_interface": {"Mo-N": {"shortest_A": 2.11, "within_2.7_A": {"pairs_per_nm2": 8.5, "mean_A": 2.15}}, "Mo-Ti": {"shortest_A": 2.66, "within_3.77_A": {"pairs_per_nm2": 8.5, "mean_A": 2.81}}, "Si-N": {"shortest_A": 1.81, "within_2.18_A": {"pairs_per_nm2": 16.9, "mean_A": 1.86}}, "Si-Ti": {"shortest_A": 2.41, "within_3.25_A": {"pairs_per_nm2": 14.1, "mean_A": 2.8}}}, "layers": {"the wire's first layer": {"Mo": {"atoms": 2, "bader_charge_e": 0.91, "range_of_heights_A": 0.0}, "Si": {"atoms": 4, "bader_charge_e": 1.92, "range_of_heights_A": 0.05}}, "the wire's second layer": {"Mo": {"atoms": 4, "bader_charge_e": 0.11, "range_of_heights_A": 0.17}, "Si": {"atoms": 8, "bader_charge_e": -0.06, "range_of_heights_A": 0.26}}, "the partner's first layer": {"N": {"atoms": 9, "bader_charge_e": -1.95, "range_of_heights_A": 0.21}}, "the wire's middle": {"Mo": {"atoms": 4, "bader_charge_e": 0.16}, "Si": {"atoms": 8, "bader_charge_e": -0.07}}, "the partner's middle": {"N": {"atoms": 18, "bader_charge_e": -1.82}, "Ti": {"atoms": 9, "bader_charge_e": 1.83}}}, "work_functions_of_the_bare_faces_eV": {"wire": 4.1, "partner, as strained": 6.73}, "with_more_or_fewer_of_the_wires_atoms": {"about": "These are on the relaxations' mesh, with atoms taken from or given to bulk MoSi2. The search's slabs have only about 8 Å of the wire, with a free face, and could slide and rebuild.", "lowest_slab_found_by_atoms_added_eV": {"-9": 2.69, "-6": 0.0, "-3": 1.59, "0": 1.18, "+3": 2.8, "+6": 0.0}}}, "structure": {"about": "The superlattice's repeat, relaxed in r²SCAN, in Å. The interface is at z = 11.82, with the wire below it, and x is the wire's [-111].", "cell": [[9.035, 0.0, 0.0], [4.496, 7.837, 0.0], [1.022, 0.592, 23.645]], "atoms": ["Si 9.102 1.793 0.662", "Si 6.912 0.524 0.720", "Mo 4.596 7.047 0.741", "Mo 6.879 3.106 0.741", "Si 2.356 0.536 0.772", "Si 9.151 4.404 0.772", "Si 4.620 1.803 0.775", "Si 11.377 5.736 0.775", "Mo 9.144 7.050 0.814", "Mo 2.340 3.109 0.816", "Si 4.633 4.437 0.825", "Si 6.840 5.715 0.865", "Mo 8.012 1.161 3.018", "Si 12.529 6.401 3.020", "Si 5.769 2.472 3.020", "Si 5.712 7.690 3.029", "Si 7.992 3.755 3.029", "Mo 10.255 5.083 3.041", "Si 10.268 2.468 3.041", "Mo 3.495 1.155 3.041", "Mo 5.737 5.076 3.042", "Si 3.458 3.756 3.043", "Si 10.251 7.691 3.050", "Si 8.018 6.397 3.051", "Mo 9.128 7.040 5.292", "Mo 2.352 3.116 5.295", "Mo 6.877 3.116 5.295", "Si 6.854 5.723 5.295", "Mo 4.604 7.041 5.295", "Si 6.906 0.521 5.297", "Si 11.375 5.724 5.299", "Si 4.609 1.808 5.299", "Si 9.142 4.427 5.304", "Si 2.373 0.516 5.304", "Si 4.617 4.428 5.308", "Si 9.125 1.806 5.313", "Si 7.999 6.387 7.525", "Mo 5.732 5.074 7.536", "Si 10.270 7.702 7.543", "Mo 3.485 1.167 7.547", "Mo 10.260 5.068 7.547", "Si 5.753 2.476 7.578", "Si 12.524 6.385 7.578", "Si 3.454 3.754 7.581", "Mo 8.025 1.169 7.589", "Si 7.997 3.770 7.591", "Si 5.728 7.687 7.591", "Si 10.261 2.464 7.614", "Mo 9.148 7.052 9.668", "Si 4.603 4.420 9.757", "Si 6.889 5.744 9.760", "Mo 4.628 6.967 9.814", "Mo 6.825 3.173 9.814", "Si 4.617 1.777 9.819", "Si 11.353 5.747 9.819", "Si 2.462 0.432 9.838", "Si 9.114 4.547 9.838", "Mo 2.376 3.130 9.842", "Si 6.875 0.503 9.850", "Si 9.030 1.751 10.021", "Mo 9.017 3.391 12.020", "Mo 1.412 0.923 12.020", "Si 9.120 7.036 12.090", "Si 3.060 3.526 12.143", "Si 4.530 6.132 12.144", "Si 6.052 3.504 12.144", "N 4.534 2.819 12.975", "N 12.215 5.156 12.975", "N 5.871 5.154 13.011", "N 7.625 7.800 13.056", "N 9.039 5.359 13.056", "N 10.730 2.736 13.095", "N 7.352 2.713 13.124", "N 13.525 7.653 13.124", "N 10.391 7.772 13.190", "Ti 9.011 1.740 14.112", "Ti 6.005 1.653 14.240", "Ti 11.936 7.012 14.240", "Ti 6.099 7.007 14.275", "Ti 7.592 4.430 14.275", "Ti 3.040 1.685 14.299", "Ti 10.488 4.425 14.299", "Ti 4.513 4.367 14.470", "Ti 8.963 6.945 14.491", "N 7.518 0.875 15.436", "N 9.020 3.483 15.464", "N 1.492 0.881 15.464", "N 3.003 3.493 15.521", "N 6.008 3.492 15.526", "N 4.497 6.100 15.526", "N 4.512 0.899 15.541", "N 10.539 6.093 15.541", "N 7.482 6.087 15.575", "Ti 10.537 2.624 16.661", "Ti 7.498 2.607 16.675", "Ti 13.506 7.833 16.675", "Ti 6.033 5.248 16.724", "Ti 10.493 7.831 16.746", "Ti 4.498 2.615 16.752", "Ti 12.020 5.227 16.752", "Ti 7.519 7.839 16.755", "Ti 9.020 5.248 16.755", "N 9.008 1.738 17.927", "N 7.517 4.340 17.931", "N 5.984 6.987 17.931", "N 10.518 4.345 17.939", "N 2.985 1.751 17.939", "N 6.032 1.745 17.945", "N 12.029 6.991 17.945", "N 4.497 4.358 17.964", "N 9.008 6.971 18.000", "Ti 9.009 3.476 19.153", "Ti 1.481 0.875 19.153", "Ti 5.972 3.499 19.177", "Ti 4.486 6.066 19.177", "Ti 7.517 0.874 19.198", "Ti 2.994 3.488 19.200", "Ti 4.508 0.895 19.246", "Ti 10.533 6.091 19.246", "Ti 7.482 6.087 19.255", "N 6.029 5.245 20.211", "N 12.020 5.245 20.216", "N 4.514 2.606 20.216", "N 9.011 5.101 20.225", "N 7.388 7.903 20.225", "N 10.594 7.890 20.313", "N 10.524 2.616 20.314", "N 7.520 2.629 20.369", "N 13.536 7.840 20.369", "Mo 9.047 1.760 21.849", "Si 9.047 4.551 21.963", "Si 6.929 8.209 21.963", "Si 11.227 3.023 22.005", "Si 6.799 3.035 22.034", "Si 13.530 7.013 22.034", "Si 11.170 8.223 22.036", "Mo 4.515 1.828 22.251", "Mo 11.346 5.633 22.251", "Mo 6.718 5.645 22.257", "Si 4.536 4.381 22.397", "Si 8.975 6.952 22.472"]}, "notes_on_the_results": {"doubts": ["The searches didn't all end on one form, so a lower one may have been missed."]}, "run_times": ["search for the interface's forms with the learned potentials PET-MAD-XS and PET-MAD, 3 runs (111 atoms): 731 to 1,115 s each on 16 vCPUs (AMD EPYC).", "r²SCAN relaxation of a bulk crystal, in our DFT code, 2 runs (6 to 8 atoms): 11 to 17 s each on 8 vCPUs (AMD EPYC).", "r²SCAN relaxation, in our DFT code, 19 runs (102 to 141 atoms): 8 to 25 s each on one H200.", "anneals by molecular dynamics, and relaxations with a learned potential, and not DFT, 2 runs (105 to 117 atoms): 379 to 511 s each on one shared H100.", "r²SCAN relaxation, in our DFT code, 3 runs (117 to 141 atoms): 15 to 27 s each on one H100.", "r²SCAN single point, in our DFT code, 10 runs (105 to 141 atoms): 12 to 62 s each on one H200.", "search for the second interface's translation with the learned potential PET-MAD (141 atoms): 77 s on 8 vCPUs (AMD EPYC).", "r²SCAN+rVV10 relaxation of a bulk crystal, in our DFT code (6 atoms): 24 s on 8 vCPUs (AMD EPYC).", "r²SCAN+rVV10 single point, in our DFT code, 3 runs (141 atoms): 33 to 60 s each on one H100.", "PBEsol relaxation of a bulk crystal, in our DFT code (6 atoms): 18 s on 8 vCPUs (AMD EPYC).", "PBEsol single point, in our DFT code, 3 runs (141 atoms): 23 to 32 s each on one H200.", "RPBE relaxation of a bulk crystal, in our DFT code (6 atoms): 25 s on 8 vCPUs (AMD EPYC).", "RPBE single point, in our DFT code (141 atoms): 21 s on one H100.", "RPBE single point, in our DFT code, 3 runs (135 to 141 atoms): 25 to 39 s each on one H200.", "r²SCAN+rVV10 single point, in our DFT code (135 atoms): 46 s on one H200.", "PBEsol single point, in our DFT code (135 atoms): 27 s on one H100."]}